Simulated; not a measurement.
{"reaction": "Pt(MeCp)(CH3)3 + CH3 → Pt(MeCp)(CH2)(CH3)2 + CH4", "what": "Abstraction in the gas: CH3 takes H from C.", "abbreviations": {"MeCp": "methylcyclopentadienyl, C6H7"}, "about": "One reaction of two uncharged molecules in the gas. The first is a precursor for atomic layer or chemical vapour deposition, a fragment of one or the product of its earlier exchanges, and the other a co-reactant, etchant, by-product or radical that it may meet. Such reactions run where doses overlap, and are only analogues of those on a surface. The reaction was listed by rule, so the same pair may react faster in another way, and its molecules may never have been made. Each is taken as a monomer, though some, such as BH3 and many of Al's, dimerise. Formulas show which atoms are joined, and no multiple bonds.", "method": {"program": "PySCF 2.15.1, in Gaussian basis sets with density fitting. Elements beyond Kr have scalar-relativistic core potentials, and lighter ones no relativity.", "search": "The learned potential OrbMol-v2 searched each molecule's shapes, conformers and spins. It sought the path from random guesses with the bonds half made, and by drawing the free molecules together, and followed each saddle down on both sides. Isomers of one complex are taken to interconvert freely.", "structures": "The lowest few forms of each molecule and the lowest path's saddles were relaxed in ωB97X-D3(BJ), in def2-TZVP with def2-SVP on C and H. So were that path's intermediates, and the reactants' complex and the deepest one where the potential binds them by over 34 kJ/mol, in one whole spin. That functional also gave the harmonic vibrations (by finite differences), the dipoles, the Mayer bond orders and the Hirshfeld charges, whose free atoms are spherical, spin-restricted Hartree–Fock ones.", "energies": "Single points on those structures in def2-TZVPD, with no counterpoise correction. ωB97M-V is the main method, and each molecule has the spin that is lowest in it. Open shells are unrestricted, and so is a singlet saddle, pair's complex or molecule with a partly filled d shell, where ωB97X-D3(BJ) finds that lower. Those states were tested for stability only in that functional, from which the others start. The d⁰ molecules of Cr, Ru and Os were tested too, unless a doubt says otherwise, but are taken as open shells only where all four functionals prefer that by 8 kJ/mol or more, since exact exchange favours it. Other singlet molecules are restricted and untested. r²SCAN has no exact exchange, and usually puts barriers too low. Spin–orbit coupling is left out, but for the levels of free O, OH and halogen atoms, which are from separate first-order PBE0 runs in our DFT code.", "thermal_terms": "Ideal gases at 1 bar, of rigid rotors with unscaled harmonic vibrations, each in one conformer. The entropy of modes under about 100 cm⁻¹ is damped by Grimme's formula. All the methods share these terms.", "rates": "Transition-state theory from the free reactants over each saddle, with Eckart's tunnelling. That is in series with their meeting, as hard spheres 5 Å across, and with the products' parting, by detailed balance with such a meeting (or for a single product, with its falling apart at kT/h). They're forward rates, in the limit of high pressure, with any complex in a steady state. An error of 10 kJ/mol changes one eightfold at 300 °C. The shared entropies' error can be tenfold too, and isn't in the spread."}, "known_errors": ["Against measurements on small molecules, ωB97M-V missed three of our five marks. Its reaction enthalpies are off by 7 kJ/mol on average (8%) in 27 cases with no transition metal, which passed, and by 20 (24%) in 14 with one, which missed. Its 16 rates of abstraction are off threefold on average, which passed. Its 12 other rates are off twentyfold, and their changes between like cases by 106%, which missed. The worst are its only two of transition metals: Ti(NMe2)4 with NH3 is ten million times too slow, for no known reason, and Fe(CO)4 with H2, which changes spin, 20,000 times too fast. Its 20 activation energies are off by 7 kJ/mol (42%), which missed. In that order CCSD(T), which lacks that Ti case, is off by 6%, 16%, elevenfold, eightfold and 21%. Four more cases have no calculated rate. Nearly all the rates are of silanes and germanes, and none is of Mo, W, Ru, Rh or Ir, nor of an exchange between centres, a silylation, an addition to an oxo or a transfer of O.", "In 47 random cases with a rate, most of them small, a separate search from other random starts gave one over ten times higher in 1 (2%), by 300,000 times, and over ten times lower in 2.", "DFT refines only the potential's lowest saddle for a stage, unless that fails. "], "molecules": {"Pt(MeCp)(CH3)3": {"spin": "singlet", "reacting_bonds": ["C–H 1.10 Å, order 0.96"], "charges_e": ["Pt +0.49", "C -0.22"], "dipole_D": 1.75, "symmetry_number": 1}, "CH3": {"spin": "doublet", "dipole_D": 0.0, "symmetry_number": 6}, "Pt(MeCp)(CH2)(CH3)2": {"spin": "doublet", "charges_e": ["Pt +0.49"], "dipole_D": 1.93, "symmetry_number": 1}, "CH4": {"spin": "singlet", "reacting_bonds": ["C–H 1.10 Å, order 1.00"], "dipole_D": 0.0, "symmetry_number": 12}}, "reaction_enthalpy_at_298_K_kJ_mol": {"ωB97M-V": -21.4, "PW6B95-D3(BJ)": -25.9, "PBE0-D3(BJ)": -24.2, "r²SCAN-D4": -25.2, "range": "4.5 kJ/mol, 19% of their mean size", "signs": "agree"}, "of_which_zero_point_kJ_mol": 3.1, "reaction_entropy_at_298_K_J_mol_K": -4.2, "ωB97M-V_reaction_free_energy_at_1_bar_kJ_mol": {"100 °C": -20.0, "200 °C": -19.8, "300 °C": -19.5, "400 °C": -19.3}, "paths": [{"whole_spin": "doublet", "tries": 224, "path": "The lowest found. A lower one may exist.", "stages": [{"saddle_between": "the reactants' complex and the products' complex, by descents on the potential, whose saddle is like this one", "imaginary_mode_cm-1": "1806i", "enthalpy_over_the_free_reactants_at_298_K_kJ_mol": {"ωB97M-V": 44.8, "PW6B95-D3(BJ)": 34.2, "PBE0-D3(BJ)": 29.5, "r²SCAN-D4": 29.3, "range": "15.5 kJ/mol, 45% of their mean size", "signs": "agree"}, "of_which_zero_point_kJ_mol": -1.9, "entropy_at_298_K_J_mol_K": -142.8, "parting": ["C–H 1.31 Å, order 0.56"], "forming": ["C–H 1.39 Å, order 0.49"], "charge_on_the_first_reactants_atoms_e": 0.05, "spin_on_them": 0.49, "structure_Å": "Pt 0.00 0.00 0.00; C 0.68 1.75 -0.82; H 0.84 1.66 -1.91; H -0.05 2.55 -0.63; H 1.64 2.03 -0.36; C -1.05 -0.23 -1.71; H -1.96 0.71 -1.73; H -1.61 -1.18 -1.74; H -0.49 -0.08 -2.65; C 1.58 -0.87 -0.98; H 1.46 -1.97 -0.97; H 2.51 -0.61 -0.46; H 1.66 -0.54 -2.02; C -3.08 -1.07 0.92; H -3.52 -0.29 0.28; H -3.77 -1.24 1.76; H -3.02 -2.00 0.34; C -1.73 -0.66 1.42; C -0.61 -1.52 1.63; H -0.61 -2.60 1.47; C 0.47 -0.73 2.15; H 1.46 -1.10 2.42; C 0.03 0.61 2.24; H 0.62 1.46 2.59; C -1.33 0.67 1.77; H -1.96 1.55 1.73; C -2.92 1.72 -1.77; H -2.90 2.13 -0.75; H -3.87 1.23 -2.03; H -2.56 2.42 -2.53"}], "lowest_complexes_found": [{"what": "the reactants' complex", "enthalpy_over_the_free_reactants_at_298_K_kJ_mol": {"ωB97M-V": -3.8, "PW6B95-D3(BJ)": -4.6, "PBE0-D3(BJ)": -4.2, "r²SCAN-D4": -2.4, "range": "2.2 kJ/mol, of values near zero", "signs": "agree"}, "entropy_at_298_K_J_mol_K": -102.7, "parting": ["C–H 1.10 Å, order 0.95"], "forming": ["C–H 2.99 Å, order 0.00"], "charge_on_the_first_reactants_atoms_e": -0.01, "spin_on_them": 0.03}]}], "rates": {"°C": [100, 200, 300, 400], "log10_rate_constant_cm3_per_molecule_and_s": {"ωB97M-V": [-19.1, -18.1, -17.3, -16.7], "PW6B95-D3(BJ)": [-17.7, -16.9, -16.3, -15.9], "PBE0-D3(BJ)": [-17.1, -16.4, -15.9, -15.5], "r²SCAN-D4": [-17.0, -16.4, -15.9, -15.5], "range": [2.1, 1.7, 1.4, 1.2]}, "ωB97M-V_log10_chance_per_collision": [-9.9, -8.9, -8.2, -7.6], "ωB97M-V_limited_at_300_°C_by": "a saddle", "ωB97M-V_tunnelling_factor_at_the_highest_saddle": [12.0, 4.2, 2.6, 2.0]}, "run_times": ["search over shapes, conformers and spins, with the learned potential OrbMol-v2, 2 runs (25 to 26 atoms): 144 to 195 s each on 16 vCPUs (AMD EPYC).", "ωB97X-D3(BJ) relaxations and vibrations, and single points in four functionals, in PySCF, 2 runs (25 to 26 atoms): 2,424 to 4,001 s each on 8 vCPUs (AMD EPYC, Intel Xeon).", "search over shapes, conformers and spins, with the learned potential OrbMol-v2, 2 runs (4 to 5 atoms): 9 to 13 s each on 4 vCPUs (AMD EPYC, Intel Xeon).", "ωB97X-D3(BJ) relaxations and vibrations, and single points in four functionals, in PySCF, 2 runs (4 to 5 atoms): 15 to 17 s each on 4 vCPUs (AMD EPYC).", "search for a reaction's path, with the learned potential OrbMol-v2, 2 runs (30 atoms): 519 to 1,333 s each on 16 vCPUs (AMD EPYC, Intel Xeon).", "ωB97X-D3(BJ) saddle search and vibrations, and single points in four functionals, in PySCF (30 atoms): 4,497 s on 8 vCPUs (AMD EPYC).", "ωB97X-D3(BJ) relaxation of a complex, its vibrations, and single points in four functionals, in PySCF (30 atoms): 7,103 s on 8 vCPUs (AMD EPYC)."]}